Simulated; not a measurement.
{"material": "R-3m RbHoS₂(10-14) on Pbcn CaB₂O₄(001)", "family": "junctions of semiconductors and insulators", "design": {"substrate": "CaB2O4", "film": "RbHoS2", "fit": 1}, "method": "One abrupt interface between two stoichiometric slabs in vacuum, at 0 K, with the film strained to the substrate. Indices are on the axes of each space group's standard setting. Each crystal was relaxed beforehand in r²SCAN+rVV10 in VASP. The learned potential PET-MAD ranked its faces and endings, and with D3 chose the arrangement, and but for magnetic metals and some other magnets set the film's thinning and inner displacements and each slab's far face, which DFT holds as they are. r²SCAN+rVV10 in our DFT code (PAW, 480 eV, dipole correction) relaxed up to 6 Å on each side of the interface, and the same atoms of each slab alone, for up to three pairs of endings. The values are those of the pair with the highest work of separation less the cost of its two cuts, which is the potential's less what the bare slabs gain in DFT. Band edges are those of the unstrained bulk crystals in HSE06, plus any spin–orbit shift from r²SCAN in VASP, lined up by the atoms' potentials in each slab's middle, and followed to the interface along any field there.", "check_against_measurements": {"summary": "The valence offsets were compared with published measurements on 103 pairs, whatever face was measured, and the conduction offsets on 40, many of them derived from measured gaps. They were 0.91 and 0.93 eV off (root mean square). Half of the valence offsets were within 0.38 eV, but 19 missed by over 1 eV, and the worst by 3.9 eV. Sorted afterwards, those with a face that is said to be made neutral by a partly filled plane, or with a warning of a field, did no better than predicting no change, and those with a gap of over 6 eV were about 1.2 eV off. The work and the dipole are unchecked. About a fifth of the library was added after this comparison: most of its magnets, ordered alloys and semimetals, every crystal of over 24 atoms, and those with Pr, Nd or a noble gas.", "properties": {"valence offset": {"bar": "missed, with a mean error in a change of 0.92 eV, against a bar of 0.35 and 1.76 for predicting no change", "least_change_taken_as_resolved": "0.95 eV"}, "conduction offset": {"bar": "missed, with a mean error in a change of 0.70 eV, against a bar of 0.35 and 1.42 for predicting no change", "least_change_taken_as_resolved": "0.95 eV"}}}, "known_limit": "Where our DFT code holds a lanthanide's 4f shell in the core, it uses pslibrary's PAW files with an added f projector. That projector was set by agreement with VASP, so a repeat in VASP isn't wholly independent.", "warnings": ["The 4f electrons of Ho are held in the core, as for a trivalent atom, by pslibrary's PAW files with an added f projector that was set by agreement with VASP.", "Only those faces of CaB₂O₄ that have small cells were tried, so it may have one of lower energy.", "Nothing tests how far the two crystals would react in time, or whether this interface could be grown. Other faces, endings or oxygen contents can give very different values."], "substrate": {"formula": "CaB2O4", "space_group": "Pbcn", "lattice_lengths_A": [11.622, 4.276, 6.104], "face": "(001)", "cells_in_the_ending": 1, "outer_planes_before_relaxing": "B₂O₂, O₂ at 0.3 Å, Ca₂ at 1.0 Å, B₂O₂ at 1.6 Å", "on_the_relaxed_bare_face": "each element's outermost atom lies at a depth of 0.0 Å for B, 0.0 Å for O and 0.8 Å for Ca", "hse06_gap_eV": 7.22, "r2scan_rvv10_gap_without_spin_orbit_coupling_eV": 5.96, "spin_orbit_coupling_included": false, "bare_ionisation_energy_eV": 7.33, "bare_electron_affinity_eV": 0.11}, "film": {"formula": "RbHoS2", "space_group": "R-3m", "lattice_lengths_A": [4.022, 4.022, 22.815], "face": "(10-14)", "cells_in_the_ending": 1, "outer_planes_before_relaxing": "RbHoS, S at 0.5 Å, RbHoS at 3.1 Å", "on_the_relaxed_bare_face": "each element's outermost atom lies at a depth of 0.0 Å for Rb, 0.2 Å for S and 0.8 Å for Ho", "note": "The lattice lengths are the unstrained crystal's, and the bare levels the strained film's.", "hse06_gap_eV": 3.16, "r2scan_rvv10_gap_without_spin_orbit_coupling_eV": 2.62, "spin_orbit_coupling_included": true, "bare_ionisation_energy_eV": 4.68, "bare_electron_affinity_eV": 1.52}, "fit": "3 cells of RbHoS₂(10-14) on 2 of CaB₂O₄(001), with [20-2-1] along [010], in 99.4 Å² and 252 atoms; the film is strained by −3.7% and −4.0% in the plane and +1.7% along its normal", "values": {"valence_offset_eV": 2.55, "conduction_offset_eV": -1.52, "work_of_separation_J_per_m2": 0.54, "shortest_distance_across_A": 2.35, "interface_dipole_eV": -0.11, "alignment": "straddling (type I), with the lower conduction edge in RbHoS₂ and the higher valence edge in RbHoS₂"}, "standard_errors": {}, "definitions": {"valence_offset_eV": "The film's valence edge less the substrate's.", "conduction_offset_eV": "The film's conduction edge less the substrate's.", "work_of_separation_J_per_m2": "The energy to part the interface into two relaxed slabs, with the film still strained.", "shortest_distance_across_A": "The shortest distance between an atom of the substrate and one of the film.", "interface_dipole_eV": "How far joining raises the film's levels against the substrate's, from where a common vacuum level puts them."}, "search": ["the learned potential PET-MAD, with D3's dispersion, relaxed 32 placings, and has a work of separation of 0.58 J/m² for this one", "CaB₂O₄ ends, before relaxing and in one cell of its face, in B₂O₂, O₂ at 0.3 Å, Ca₂ at 1.0 Å, B₂O₂ at 1.6 Å", "RbHoS₂ ends, before relaxing and in one cell of its face, in RbHoS, S at 0.5 Å, RbHoS at 3.1 Å", "the potential has no spin, and was given Y in place of Ho"], "other_endings": [], "bonding": "shortest distance across 2.35 Å (Ho–O, the film's atom first); contacts within 1.17 times their covalent radii and 0.7 Å of both atoms' shortest: Ho–O 2.0 per nm² at 2.35–2.39 Å, Rb–O 5.0 per nm² at 2.87–3.32 Å, S–Ca 2.0 per nm² at 2.89–3.06 Å, Rb–B 3.0 per nm² at 3.17–3.45 Å, Rb–Ca 1.0 per nm² at 3.59 Å", "structure": {"cell_A": [[8.553, 0.0, 0.0], [0.0, 11.622, 0.0], [0.0, 0.0, 51.2]], "symbols": "O O B B O O Ca Ca O O B B O O O O B B O O Ca Ca O O B B O O O O B B O O Ca Ca O O B B O O O O B B O O Ca Ca O O B B O O O O B B O O Ca Ca O O B B O O O O B B O O Ca Ca O O B B O O O O B B O O Ca Ca O O B B O O O O B B O O Ca Ca O O B B O O O O B B O O Ca Ca O O B B O O O O B B O O Ca Ca O O B B O O O O B B O O Ca Ca O O B B O O O O B B O O Ca Ca O O B B O O S Rb Ho S S Rb Ho S S Rb Ho S S Rb Ho S S Rb Ho S S Rb Ho S S Rb Ho S S Rb Ho S S Rb Ho S S Rb Ho S S Rb Ho S S Rb Ho S S Rb Ho S S Rb Ho S S Rb Ho S S Rb Ho S S Rb Ho S S Rb Ho S S Rb Ho S S Rb Ho S S Rb Ho S", "substrate_atoms": 168, "positions_from_the_learned_potential_A": [[3.28, 4.85, 6.55], [1.14, 0.95, 6.55], [3.69, 3.6, 6.53], [1.55, 2.21, 6.53], [2.94, 2.42, 6.56], [0.8, 3.38, 6.56], [3.38, 0.09, 7.29], [1.24, 5.72, 7.29], [0.58, 8.21, 7.49], [2.72, 9.22, 7.49], [1.35, 9.34, 7.8], [3.49, 8.09, 7.8], [0.89, 10.47, 8.3], [3.04, 6.96, 8.29], [3.3, 1.01, 9.37], [1.16, 4.8, 9.36], [2.86, 2.24, 9.59], [0.73, 3.57, 9.59], [3.62, 3.39, 9.73], [1.48, 2.42, 9.73], [0.99, 11.59, 10.32], [3.12, 5.84, 10.32], [1.47, 9.21, 11.02], [3.61, 8.22, 11.01], [0.71, 8.05, 11.12], [2.85, 9.38, 11.12], [1.15, 6.81, 11.28], [3.29, 10.62, 11.28], [3.13, 4.81, 12.42], [0.99, 1.0, 12.42], [3.56, 3.58, 12.62], [1.42, 2.24, 12.62], [2.81, 2.41, 12.75], [0.67, 3.4, 12.75], [3.3, 0.0, 13.37], [1.16, 5.81, 13.37], [0.67, 8.22, 14.0], [2.81, 9.21, 14.0], [1.42, 9.39, 14.13], [3.56, 8.05, 14.13], [0.99, 10.62, 14.33], [3.13, 6.81, 14.33], [3.29, 1.0, 15.47], [1.15, 4.81, 15.47], [2.85, 2.24, 15.67], [0.72, 3.58, 15.67], [3.61, 3.4, 15.8], [1.47, 2.41, 15.8], [0.98, 0.0, 16.43], [3.11, 5.81, 16.43], [1.47, 9.21, 17.05], [3.61, 8.22, 17.05], [0.72, 8.05, 17.18], [2.85, 9.39, 17.18], [1.15, 6.81, 17.38], [3.29, 10.62, 17.38], [3.11, 4.79, 18.53], [0.98, 1.0, 18.54], [3.55, 3.55, 18.72], [1.41, 2.23, 18.76], [2.8, 2.4, 18.89], [0.66, 3.38, 18.93], [3.27, 11.62, 19.47], [1.16, 5.79, 19.46], [0.6, 8.25, 20.03], [2.75, 9.18, 20.06], [1.38, 9.39, 20.2], [3.51, 8.04, 20.21], [0.97, 10.63, 20.43], [3.09, 6.79, 20.42], [3.18, 0.99, 21.66], [1.07, 4.82, 21.71], [2.83, 2.24, 21.93], [0.71, 3.61, 22.08], [3.64, 3.37, 21.9], [1.5, 2.48, 22.3], [0.96, 11.58, 22.51], [3.28, 5.8, 22.51], [1.49, 9.11, 22.89], [3.68, 8.3, 22.82], [0.8, 8.0, 23.34], [2.84, 9.33, 23.14], [1.38, 6.87, 23.77], [3.13, 10.54, 23.62], [7.56, 4.85, 6.55], [5.42, 0.95, 6.55], [7.96, 3.6, 6.53], [5.82, 2.21, 6.53], [7.22, 2.42, 6.56], [5.08, 3.38, 6.56], [7.66, 0.09, 7.29], [5.51, 5.72, 7.29], [4.86, 8.21, 7.49], [7.0, 9.22, 7.49], [5.63, 9.34, 7.8], [7.77, 8.09, 7.8], [5.17, 10.47, 8.3], [7.31, 6.96, 8.29], [7.57, 1.01, 9.37], [5.43, 4.8, 9.36], [7.14, 2.24, 9.59], [5.0, 3.57, 9.59], [7.9, 3.39, 9.73], [5.76, 2.42, 9.73], [5.26, 11.59, 10.32], [7.4, 5.84, 10.32], [5.74, 9.21, 11.02], [7.88, 8.22, 11.01], [4.99, 8.05, 11.12], [7.13, 9.38, 11.12], [5.43, 6.81, 11.28], [7.57, 10.62, 11.28], [7.4, 4.81, 12.42], [5.26, 1.0, 12.42], [7.84, 3.58, 12.62], [5.7, 2.24, 12.62], [7.09, 2.41, 12.75], [4.95, 3.4, 12.75], [7.58, 0.0, 13.37], [5.44, 5.81, 13.37], [4.95, 8.22, 14.0], [7.09, 9.21, 14.0], [5.7, 9.39, 14.13], [7.84, 8.05, 14.13], [5.26, 10.62, 14.33], [7.4, 6.81, 14.33], [7.57, 1.0, 15.47], [5.43, 4.81, 15.47], [7.13, 2.24, 15.67], [4.99, 3.58, 15.67], [7.88, 3.4, 15.8], [5.74, 2.41, 15.8], [5.25, 0.0, 16.43], [7.39, 5.81, 16.43], [5.74, 9.21, 17.05], [7.88, 8.22, 17.05], [4.99, 8.05, 17.18], [7.13, 9.39, 17.18], [5.43, 6.81, 17.38], [7.57, 10.62, 17.38], [7.41, 4.8, 18.54], [5.27, 0.97, 18.57], [7.83, 3.56, 18.74], [5.69, 2.22, 18.71], [7.08, 2.41, 18.84], [4.94, 3.38, 18.8], [7.57, 0.02, 19.47], [5.39, 5.78, 19.41], [4.89, 8.24, 20.07], [7.01, 9.25, 20.1], [5.62, 9.4, 20.27], [7.77, 8.09, 20.17], [5.16, 10.61, 20.58], [7.34, 6.85, 20.35], [7.68, 1.09, 21.55], [5.51, 4.66, 21.46], [7.17, 2.23, 21.95], [5.02, 3.48, 21.8], [7.88, 3.38, 22.34], [5.77, 2.34, 22.11], [5.07, 11.56, 22.67], [7.34, 5.82, 22.31], [5.83, 9.21, 23.11], [7.95, 8.11, 23.18], [5.05, 8.06, 23.07], [7.23, 9.33, 23.2], [5.46, 6.82, 23.1], [7.68, 10.55, 23.36], [7.28, 4.84, 44.46], [4.76, 6.78, 44.67], [0.44, 6.78, 43.94], [2.34, 4.84, 43.91], [0.45, 6.78, 41.29], [6.54, 4.84, 41.21], [2.34, 4.84, 41.12], [4.15, 6.77, 40.86], [2.2, 4.85, 38.35], [8.33, 6.77, 38.08], [4.05, 6.76, 38.08], [5.9, 4.81, 37.8], [3.95, 6.79, 35.33], [1.52, 4.83, 35.05], [5.8, 4.83, 35.05], [7.65, 6.75, 34.78], [5.69, 4.85, 32.3], [3.26, 6.77, 32.03], [7.54, 6.76, 32.03], [0.84, 4.81, 31.75], [7.4, 6.77, 29.27], [5.05, 4.85, 28.59], [0.67, 4.82, 28.98], [2.53, 6.7, 28.74], [0.53, 4.71, 26.27], [6.81, 2.89, 25.19], [2.31, 6.76, 25.91], [4.06, 4.81, 25.19], [7.28, 8.71, 44.46], [4.76, 10.65, 44.67], [0.44, 10.65, 43.94], [2.34, 8.71, 43.91], [0.45, 10.65, 41.29], [6.54, 8.71, 41.21], [2.34, 8.71, 41.12], [4.15, 10.65, 40.86], [2.2, 8.72, 38.35], [8.33, 10.64, 38.08], [4.05, 10.64, 38.08], [5.9, 8.68, 37.8], [3.95, 10.66, 35.33], [1.52, 8.7, 35.05], [5.8, 8.7, 35.05], [7.65, 10.62, 34.78], [5.69, 8.72, 32.3], [3.26, 10.64, 32.03], [7.54, 10.64, 32.03], [0.84, 8.68, 31.75], [7.42, 10.63, 29.28], [4.94, 8.68, 29.11], [0.74, 8.69, 28.97], [2.57, 10.68, 28.76], [0.63, 8.8, 26.3], [6.74, 6.77, 25.72], [2.65, 10.62, 25.96], [4.27, 8.56, 26.05], [7.28, 0.97, 44.46], [4.76, 2.9, 44.67], [0.44, 2.9, 43.94], [2.34, 0.96, 43.91], [0.45, 2.9, 41.29], [6.54, 0.96, 41.21], [2.34, 0.96, 41.12], [4.15, 2.9, 40.86], [2.2, 0.98, 38.35], [8.33, 2.89, 38.08], [4.05, 2.89, 38.08], [5.9, 0.94, 37.8], [3.95, 2.91, 35.33], [1.52, 0.96, 35.05], [5.8, 0.95, 35.05], [7.65, 2.87, 34.78], [5.69, 0.98, 32.3], [3.26, 2.89, 32.03], [7.54, 2.89, 32.03], [0.84, 0.94, 31.75], [7.4, 2.87, 29.27], [5.02, 0.95, 28.92], [0.69, 0.93, 28.94], [2.58, 2.89, 28.77], [0.7, 0.94, 26.07], [6.75, 10.64, 26.04], [2.51, 2.88, 26.12], [4.38, 1.04, 25.58]], "relaxed_positions_A": [[3.28, 4.85, 6.55], [1.14, 0.95, 6.55], [3.69, 3.6, 6.53], [1.55, 2.21, 6.53], [2.94, 2.42, 6.56], [0.8, 3.38, 6.56], [3.38, 0.09, 7.29], [1.24, 5.72, 7.29], [0.58, 8.21, 7.49], [2.72, 9.22, 7.49], [1.35, 9.34, 7.8], [3.49, 8.09, 7.8], [0.89, 10.47, 8.3], [3.04, 6.96, 8.29], [3.3, 1.01, 9.37], [1.16, 4.8, 9.36], [2.86, 2.24, 9.59], [0.73, 3.57, 9.59], [3.62, 3.39, 9.73], [1.48, 2.42, 9.73], [0.99, 11.59, 10.32], [3.12, 5.84, 10.32], [1.47, 9.21, 11.02], [3.61, 8.22, 11.01], [0.71, 8.05, 11.12], [2.85, 9.38, 11.12], [1.15, 6.81, 11.28], [3.29, 10.62, 11.28], [3.13, 4.81, 12.42], [0.99, 1.0, 12.42], [3.56, 3.58, 12.62], [1.42, 2.24, 12.62], [2.81, 2.41, 12.75], [0.67, 3.4, 12.75], [3.3, 0.0, 13.37], [1.16, 5.81, 13.37], [0.67, 8.22, 14.0], [2.81, 9.21, 14.0], [1.42, 9.39, 14.13], [3.56, 8.05, 14.13], [0.99, 10.62, 14.33], [3.13, 6.81, 14.33], [3.29, 1.0, 15.47], [1.15, 4.81, 15.47], [2.85, 2.24, 15.67], [0.72, 3.58, 15.67], [3.61, 3.4, 15.8], [1.47, 2.41, 15.8], [0.98, 0.0, 16.43], [3.11, 5.81, 16.43], [1.47, 9.21, 17.05], [3.61, 8.22, 17.05], [0.72, 8.05, 17.18], [2.85, 9.39, 17.18], [1.15, 6.81, 17.38], [3.29, 10.62, 17.38], [3.1, 4.79, 18.51], [0.97, 1.0, 18.51], [3.54, 3.55, 18.7], [1.4, 2.23, 18.74], [2.79, 2.4, 18.88], [0.65, 3.39, 18.9], [3.28, 11.62, 19.5], [1.16, 5.79, 19.48], [0.62, 8.25, 20.02], [2.77, 9.19, 20.05], [1.39, 9.4, 20.21], [3.53, 8.04, 20.21], [0.99, 10.64, 20.43], [3.12, 6.79, 20.39], [3.21, 1.0, 21.64], [1.1, 4.81, 21.67], [2.87, 2.25, 21.94], [0.74, 3.61, 22.1], [3.68, 3.37, 21.89], [1.54, 2.49, 22.34], [0.97, 11.59, 22.56], [3.26, 5.8, 22.52], [1.46, 9.1, 22.84], [3.66, 8.28, 22.75], [0.78, 8.0, 23.31], [2.82, 9.32, 23.09], [1.36, 6.87, 23.72], [3.11, 10.53, 23.56], [7.56, 4.85, 6.55], [5.42, 0.95, 6.55], [7.96, 3.6, 6.53], [5.82, 2.21, 6.53], [7.22, 2.42, 6.56], [5.08, 3.38, 6.56], [7.66, 0.09, 7.29], [5.51, 5.72, 7.29], [4.86, 8.21, 7.49], [7.0, 9.22, 7.49], [5.63, 9.34, 7.8], [7.77, 8.09, 7.8], [5.17, 10.47, 8.3], [7.31, 6.96, 8.29], [7.57, 1.01, 9.37], [5.43, 4.8, 9.36], [7.14, 2.24, 9.59], [5.0, 3.57, 9.59], [7.9, 3.39, 9.73], [5.76, 2.42, 9.73], [5.26, 11.59, 10.32], [7.4, 5.84, 10.32], [5.74, 9.21, 11.02], [7.88, 8.22, 11.01], [4.99, 8.05, 11.12], [7.13, 9.38, 11.12], [5.43, 6.81, 11.28], [7.57, 10.62, 11.28], [7.4, 4.81, 12.42], [5.26, 1.0, 12.42], [7.84, 3.58, 12.62], [5.7, 2.24, 12.62], [7.09, 2.41, 12.75], [4.95, 3.4, 12.75], [7.58, 0.0, 13.37], [5.44, 5.81, 13.37], [4.95, 8.22, 14.0], [7.09, 9.21, 14.0], [5.7, 9.39, 14.13], [7.84, 8.05, 14.13], [5.26, 10.62, 14.33], [7.4, 6.81, 14.33], [7.57, 1.0, 15.47], [5.43, 4.81, 15.47], [7.13, 2.24, 15.67], [4.99, 3.58, 15.67], [7.88, 3.4, 15.8], [5.74, 2.41, 15.8], [5.25, 0.0, 16.43], [7.39, 5.81, 16.43], [5.74, 9.21, 17.05], [7.88, 8.22, 17.05], [4.99, 8.05, 17.18], [7.13, 9.39, 17.18], [5.43, 6.81, 17.38], [7.57, 10.62, 17.38], [7.39, 4.8, 18.51], [5.25, 0.98, 18.54], [7.82, 3.56, 18.72], [5.68, 2.22, 18.69], [7.06, 2.4, 18.82], [4.93, 3.38, 18.77], [7.57, 0.02, 19.5], [5.4, 5.8, 19.43], [4.91, 8.24, 20.05], [7.03, 9.24, 20.09], [5.64, 9.41, 20.26], [7.79, 8.08, 20.17], [5.2, 10.62, 20.55], [7.37, 6.84, 20.35], [7.74, 1.14, 21.52], [5.58, 4.63, 21.42], [7.21, 2.25, 21.97], [5.07, 3.47, 21.8], [7.92, 3.39, 22.39], [5.81, 2.33, 22.14], [5.07, 11.55, 22.7], [7.36, 5.82, 22.34], [5.81, 9.2, 23.05], [7.93, 8.1, 23.16], [5.02, 8.05, 23.03], [7.2, 9.32, 23.15], [5.44, 6.81, 23.04], [7.64, 10.56, 23.28], [7.3, 4.83, 44.33], [4.78, 6.77, 44.54], [0.46, 6.77, 43.8], [2.36, 4.83, 43.78], [0.47, 6.77, 41.15], [6.55, 4.83, 41.08], [2.36, 4.83, 40.99], [4.17, 6.77, 40.72], [2.22, 4.84, 38.21], [8.35, 6.76, 37.94], [4.07, 6.76, 37.94], [5.92, 4.8, 37.67], [3.96, 6.78, 35.19], [1.54, 4.82, 34.92], [5.82, 4.82, 34.92], [7.66, 6.74, 34.64], [5.71, 4.84, 32.16], [3.28, 6.76, 31.89], [7.56, 6.76, 31.89], [0.85, 4.8, 31.62], [7.43, 6.77, 29.14], [5.05, 4.84, 28.62], [0.68, 4.82, 28.89], [2.52, 6.71, 28.62], [0.55, 4.72, 26.17], [6.78, 2.91, 25.26], [2.3, 6.75, 25.87], [4.04, 4.81, 25.13], [7.3, 8.71, 44.33], [4.78, 10.64, 44.54], [0.46, 10.64, 43.8], [2.36, 8.71, 43.78], [0.47, 10.64, 41.15], [6.55, 8.7, 41.08], [2.36, 8.7, 40.99], [4.17, 10.64, 40.72], [2.22, 8.72, 38.21], [8.35, 10.63, 37.94], [4.07, 10.63, 37.94], [5.92, 8.68, 37.67], [3.96, 10.65, 35.19], [1.54, 8.7, 34.92], [5.82, 8.69, 34.92], [7.66, 10.61, 34.64], [5.71, 8.72, 32.16], [3.28, 10.63, 31.89], [7.56, 10.63, 31.89], [0.85, 8.68, 31.62], [7.45, 10.62, 29.16], [4.96, 8.67, 29.0], [0.75, 8.69, 28.88], [2.57, 10.67, 28.64], [0.64, 8.81, 26.18], [6.71, 6.76, 25.75], [2.64, 10.62, 25.9], [4.25, 8.56, 25.9], [7.3, 0.96, 44.33], [4.78, 2.89, 44.54], [0.46, 2.9, 43.8], [2.36, 0.96, 43.78], [0.47, 2.89, 41.15], [6.55, 0.96, 41.08], [2.36, 0.96, 40.99], [4.17, 2.89, 40.72], [2.22, 0.97, 38.21], [8.35, 2.89, 37.94], [4.07, 2.88, 37.94], [5.92, 0.93, 37.67], [3.96, 2.91, 35.19], [1.54, 0.95, 34.92], [5.82, 0.95, 34.92], [7.66, 2.87, 34.64], [5.71, 0.97, 32.16], [3.28, 2.89, 31.89], [7.56, 2.88, 31.89], [0.85, 0.93, 31.62], [7.43, 2.86, 29.13], [5.03, 0.95, 28.85], [0.7, 0.93, 28.87], [2.57, 2.88, 28.64], [0.71, 0.93, 25.9], [6.74, 10.64, 26.0], [2.49, 2.87, 26.03], [4.35, 1.04, 25.45]], "largest_force_eV_per_A": 0.054}, "notes_on_the_results": {"warnings": ["In the slab of RbHoS₂, the elements' potentials have shifted from the bulk's by amounts that differ by 0.29 eV, and their mean places its edges."]}, "run_times": ["structure search with the learned potential PET-MAD and D3 (252 atoms): 999 s on 16 vCPUs (AMD EPYC).", "r²SCAN+rVV10 potentials and edges of a bulk crystal in our DFT code, 2 runs (4 to 28 atoms): 5 to 9 s each on 16 vCPUs (AMD EPYC).", "HSE06 band edges of a bulk crystal in our DFT code (28 atoms): 10 s on 60 vCPUs (AMD EPYC).", "HSE06 band edges of a bulk crystal in our DFT code (4 atoms): 28 s on 16 vCPUs (Intel Xeon).", "r²SCAN+rVV10 relaxation of a slab in our DFT code, 3 runs (84 to 252 atoms): 100 to 1,238 s each on 16 vCPUs (AMD EPYC).", "r²SCAN+rVV10 single point of a slab in our DFT code, 3 runs (84 to 252 atoms): 56 to 453 s each on 16 vCPUs (AMD EPYC, Intel Xeon)."]}